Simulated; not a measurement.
{"series": "Adsorption of the radicals CH3, NH2, OH and F on fluorinated monoclinic ZrO₂(001), with 7.5 bridging F per nm²", "what_changes": "the element", "about": "These values are gathered from the members' own records, and the series may have further members that aren't given here. A pair of members is compared in the methods that have both. The methods disagree on it if two put it in opposite orders, each by more than any stated margin, and it's otherwise too close to tell if one is within that margin. Signs are counted likewise. A percentage is null where the mean size is within the margin. Agreement between methods doesn't show that they're right.", "quantities": [{"quantity": "adsorption energy, in eV", "methods_and_checks": ["Plane-wave PAW DFT, with one adsorbate in a periodic slab's cell. A learned potential proposed the poses, r²SCAN+rVV10 relaxed the best, and the other functionals took its lowest structure, which they relaxed again on metals and left as it was elsewhere, so another form may be lower in them. Each value is for the lowest structure found in which the adsorbate stays whole, counted from the clean slab and the free adsorbate, and is negative for binding. A member that reacted in every start, or in effect in its lowest structure, is missing. Reactions weren't searched for and no barrier was calculated, so a member with no remark on a lower product may be only metastable too. Members can also differ in their cell, as each one's coverage shows, and unlike surfaces in their slab's thickness and in how fully they're ended."], "members": [{"member": "NH2", "note": "0.9 per nm²; N bonded to the surface's Zr at 2.35 Å, hydrogen-bonded; its class is unchecked against measurements", "r²SCAN+rVV10": -1.26, "rev-vdW-DF2": -1.16, "RPBE-D3": -1.01, "HSE06-D3": -1.19, "ωB97M-V": -1.24}, {"member": "OH", "note": "0.9 per nm²; O bonded to the surface's Zr at 2.15 Å; its class is unchecked against measurements", "r²SCAN+rVV10": -1.26, "rev-vdW-DF2": -1.37, "RPBE-D3": -1.08, "HSE06-D3": -1.01, "ωB97M-V": -0.97}, {"member": "F", "note": "0.9 per nm²; F bonded to the surface's Zr at 1.92 Å; its class is unchecked against measurements", "r²SCAN+rVV10": -2.18, "rev-vdW-DF2": -2.22, "RPBE-D3": -1.92, "HSE06-D3": -1.89, "ωB97M-V": -1.97}], "agreement": {"margin": 0.05, "all methods": {"on_each_member's_sign": {"agree": 3, "disagree": 0}, "on_each_pair's_order": {"agree": 2, "disagree": 1}}, "rev-vdW-DF2 against r²SCAN+rVV10": {"on_each_member's_sign": {"agree": 3, "disagree": 0}, "on_each_pair's_order": {"agree": 2, "disagree": 0, "too_close_to_tell": 1}, "mean_difference": -0.0167, "mean_absolute_difference_as_percent_of_the_mean_size": 5.3, "mean_absolute_difference_in_changes_between_members_as_percent_of_their_mean_size": 22.8}, "RPBE-D3 against r²SCAN+rVV10": {"on_each_member's_sign": {"agree": 3, "disagree": 0}, "on_each_pair's_order": {"agree": 2, "disagree": 0, "too_close_to_tell": 1}, "mean_difference": 0.23, "mean_absolute_difference_as_percent_of_the_mean_size": 14.7, "mean_absolute_difference_in_changes_between_members_as_percent_of_their_mean_size": 8.7}, "HSE06-D3 against r²SCAN+rVV10": {"on_each_member's_sign": {"agree": 3, "disagree": 0}, "on_each_pair's_order": {"agree": 2, "disagree": 0, "too_close_to_tell": 1}, "mean_difference": 0.203, "mean_absolute_difference_as_percent_of_the_mean_size": 13.0, "mean_absolute_difference_in_changes_between_members_as_percent_of_their_mean_size": 23.9}, "ωB97M-V against r²SCAN+rVV10": {"on_each_member's_sign": {"agree": 3, "disagree": 0}, "on_each_pair's_order": {"agree": 2, "disagree": 0, "too_close_to_tell": 1}, "mean_difference": 0.173, "mean_absolute_difference_as_percent_of_the_mean_size": 11.1, "mean_absolute_difference_in_changes_between_members_as_percent_of_their_mean_size": 29.3}}}]}